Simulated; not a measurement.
{"reaction": "Rh(Me-amd)(CO)2 + CH3 → Rh(CH3NC(CH2)NCH3)(CO)2 + CH4", "what": "Abstraction in the gas: CH3 takes H from C.", "abbreviations": {"Me-amd": "N,N'-dimethylacetamidinate, C4H9N2"}, "about": "One reaction of two uncharged molecules in the gas. The first is a precursor for atomic layer or chemical vapour deposition, a fragment of one or the product of its earlier exchanges, and the other a co-reactant, etchant, by-product or radical that it may meet. Such reactions run where doses overlap, and are only analogues of those on a surface. The reaction was listed by rule, so the same pair may react faster in another way, and its molecules may never have been made. Each is taken as a monomer, though some, such as BH3 and many of Al's, dimerise. Formulas show which atoms are joined, and no multiple bonds.", "method": {"program": "PySCF 2.15.1, in Gaussian basis sets with density fitting. Elements beyond Kr have scalar-relativistic core potentials, and lighter ones no relativity.", "search": "The learned potential OrbMol-v2 searched each molecule's shapes, conformers and spins. It sought the path from random guesses with the bonds half made, and by drawing the free molecules together, and followed each saddle down on both sides. Isomers of one complex are taken to interconvert freely.", "structures": "The lowest few forms of each molecule and the lowest path's saddles were relaxed in ωB97X-D3(BJ), in def2-TZVP with def2-SVP on C and H. So were that path's intermediates, and the reactants' complex and the deepest one where the potential binds them by over 34 kJ/mol, in one whole spin. That functional also gave the harmonic vibrations (by finite differences), the dipoles, the Mayer bond orders and the Hirshfeld charges, whose free atoms are spherical, spin-restricted Hartree–Fock ones.", "energies": "Single points on those structures in def2-TZVPD, with no counterpoise correction. ωB97M-V is the main method, and each molecule has the spin that is lowest in it. Open shells are unrestricted, and so is a singlet saddle, pair's complex or molecule with a partly filled d shell, where ωB97X-D3(BJ) finds that lower. Those states were tested for stability only in that functional, from which the others start. The d⁰ molecules of Cr, Ru and Os were tested too, unless a doubt says otherwise, but are taken as open shells only where all four functionals prefer that by 8 kJ/mol or more, since exact exchange favours it. Other singlet molecules are restricted and untested. r²SCAN has no exact exchange, and usually puts barriers too low. Spin–orbit coupling is left out, but for the levels of free O, OH and halogen atoms, which are from separate first-order PBE0 runs in our DFT code.", "thermal_terms": "Ideal gases at 1 bar, of rigid rotors with unscaled harmonic vibrations, each in one conformer. The entropy of modes under about 100 cm⁻¹ is damped by Grimme's formula. All the methods share these terms.", "rates": "Transition-state theory from the free reactants over each saddle, with Eckart's tunnelling. That is in series with their meeting, as hard spheres 5 Å across, and with the products' parting, by detailed balance with such a meeting (or for a single product, with its falling apart at kT/h). They're forward rates, in the limit of high pressure, with any complex in a steady state. An error of 10 kJ/mol changes one eightfold at 300 °C. The shared entropies' error can be tenfold too, and isn't in the spread."}, "known_errors": ["Against measurements on small molecules, ωB97M-V missed three of our five marks. Its reaction enthalpies are off by 7 kJ/mol on average (8%) in 27 cases with no transition metal, which passed, and by 20 (24%) in 14 with one, which missed. Its 16 rates of abstraction are off threefold on average, which passed. Its 12 other rates are off twentyfold, and their changes between like cases by 106%, which missed. The worst are its only two of transition metals: Ti(NMe2)4 with NH3 is ten million times too slow, for no known reason, and Fe(CO)4 with H2, which changes spin, 20,000 times too fast. Its 20 activation energies are off by 7 kJ/mol (42%), which missed. In that order CCSD(T), which lacks that Ti case, is off by 6%, 16%, elevenfold, eightfold and 21%. Four more cases have no calculated rate. Nearly all the rates are of silanes and germanes, and none is of Mo, W, Ru, Rh or Ir, nor of an exchange between centres, a silylation, an addition to an oxo or a transfer of O.", "In 47 random cases with a rate, most of them small, a separate search from other random starts gave one over ten times higher in 1 (2%), by 300,000 times, and over ten times lower in 2.", "DFT refines only the potential's lowest saddle for a stage, unless that fails. "], "molecules": {"Rh(Me-amd)(CO)2": {"spin": "singlet", "reacting_bonds": ["C–H 1.10 Å, order 0.94"], "charges_e": ["Rh +0.22", "C -0.10"], "dipole_D": 3.68, "symmetry_number": 1}, "CH3": {"spin": "doublet", "dipole_D": 0.0, "symmetry_number": 6}, "Rh(CH3NC(CH2)NCH3)(CO)2": {"spin": "doublet", "charges_e": ["Rh +0.22"], "dipole_D": 3.53, "symmetry_number": 1}, "CH4": {"spin": "singlet", "reacting_bonds": ["C–H 1.10 Å, order 1.00"], "dipole_D": 0.0, "symmetry_number": 12}}, "reaction_enthalpy_at_298_K_kJ_mol": {"ωB97M-V": -34.3, "PW6B95-D3(BJ)": -42.8, "PBE0-D3(BJ)": -38.7, "r²SCAN-D4": -42.2, "range": "8.5 kJ/mol, 22% of their mean size", "signs": "agree"}, "of_which_zero_point_kJ_mol": 4.1, "reaction_entropy_at_298_K_J_mol_K": -11.1, "ωB97M-V_reaction_free_energy_at_1_bar_kJ_mol": {"100 °C": -30.4, "200 °C": -29.7, "300 °C": -28.9, "400 °C": -28.2}, "paths": [{"whole_spin": "doublet", "tries": 208, "path": "The lowest found. A lower one may exist.", "stages": [{"saddle_between": "the reactants' complex and the products' complex, by descents on the potential, whose saddle is like this one", "imaginary_mode_cm-1": "1724i", "enthalpy_over_the_free_reactants_at_298_K_kJ_mol": {"ωB97M-V": 40.1, "PW6B95-D3(BJ)": 29.9, "PBE0-D3(BJ)": 24.7, "r²SCAN-D4": 22.5, "range": "17.6 kJ/mol, 60% of their mean size", "signs": "agree"}, "of_which_zero_point_kJ_mol": -1.4, "entropy_at_298_K_J_mol_K": -148.0, "parting": ["C–H 1.30 Å, order 0.54"], "forming": ["C–H 1.39 Å, order 0.50"], "charge_on_the_first_reactants_atoms_e": -0.03, "spin_on_them": 0.47, "structure_Å": "Rh 0.00 0.00 0.00; C -0.27 -3.18 -0.57; H -0.87 -3.01 -1.47; H 0.39 -4.04 -0.77; H -0.96 -3.47 0.25; N 0.50 -1.99 -0.28; C 1.32 -1.91 0.76; C 1.64 -3.04 1.66; H 2.55 -2.92 2.25; H 0.68 -3.00 2.54; H 1.55 -4.04 1.21; N 1.71 -0.65 0.97; C 2.39 -0.25 2.18; H 3.36 -0.77 2.29; H 2.59 0.82 2.14; H 1.80 -0.45 3.10; C -0.09 1.78 0.55; O -0.12 2.86 0.92; C -1.57 0.14 -1.00; O -2.54 0.18 -1.60; C -0.40 -2.86 3.41; H -0.91 -1.98 3.00; H -0.96 -3.79 3.32; H 0.06 -2.70 4.39"}], "lowest_complexes_found": [{"what": "the reactants' complex", "enthalpy_over_the_free_reactants_at_298_K_kJ_mol": {"ωB97M-V": -6.2, "PW6B95-D3(BJ)": -6.0, "PBE0-D3(BJ)": -7.0, "r²SCAN-D4": -6.4, "range": "1.0 kJ/mol, of values near zero", "signs": "agree"}, "entropy_at_298_K_J_mol_K": -101.1, "parting": ["C–H 1.10 Å, order 0.93"], "forming": ["C–H 2.84 Å, order 0.03"], "charge_on_the_first_reactants_atoms_e": 0.0, "spin_on_them": 0.04}]}], "rates": {"°C": [100, 200, 300, 400], "log10_rate_constant_cm3_per_molecule_and_s": {"ωB97M-V": [-18.9, -17.9, -17.2, -16.7], "PW6B95-D3(BJ)": [-17.5, -16.8, -16.3, -15.9], "PBE0-D3(BJ)": [-16.8, -16.3, -15.8, -15.5], "r²SCAN-D4": [-16.5, -16.0, -15.6, -15.3], "range": [2.4, 1.9, 1.6, 1.4]}, "ωB97M-V_log10_chance_per_collision": [-9.6, -8.8, -8.1, -7.6], "ωB97M-V_limited_at_300_°C_by": "a saddle", "ωB97M-V_tunnelling_factor_at_the_highest_saddle": [9.1, 3.6, 2.4, 1.9]}, "run_times": ["search over shapes, conformers and spins, with the learned potential OrbMol-v2, 4 runs (4 to 20 atoms): 9 to 133 s each on 4 vCPUs (AMD EPYC, Intel Xeon).", "ωB97X-D3(BJ) relaxations and vibrations, and single points in four functionals, in PySCF (20 atoms): 1,319 s on 16 vCPUs (AMD EPYC).", "ωB97X-D3(BJ) relaxations and vibrations, and single points in four functionals, in PySCF, 2 runs (4 to 5 atoms): 15 to 17 s each on 4 vCPUs (AMD EPYC).", "ωB97X-D3(BJ) relaxations and vibrations, and single points in four functionals, in PySCF (19 atoms): 3,974 s on 8 vCPUs (AMD EPYC).", "search for a reaction's path, with the learned potential OrbMol-v2, 2 runs (24 atoms): 795 to 992 s each on 16 vCPUs (AMD EPYC).", "ωB97X-D3(BJ) saddle search and vibrations, and single points in four functionals, in PySCF (24 atoms): 2,285 s on 16 vCPUs (AMD EPYC).", "ωB97X-D3(BJ) relaxation of a complex, its vibrations, and single points in four functionals, in PySCF (24 atoms): 3,525 s on 16 vCPUs (AMD EPYC)."]}